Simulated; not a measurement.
{"formula": "FrHS3", "space_group": "P2_1", "property": "effective masses", "method": {"name": "r²SCAN+rVV10 without spin–orbit coupling or phonons, as the bare bands' conductivity masses, averaged over each edge's carriers at 300 K", "program": "The DFT code and BoltzTraP2 26.3.1"}, "notes": ["A carrier's mass is the harmonic mean over directions.", "The distance to the next band is the least at one k-point, among the states within 0.1 eV of the edge.", "Values are capped at 50 mₑ. A heavier mass is only rough, and the interpolation's noise can make it far too light.", "Coordinates of k are in the reciprocal axes of the conventional cell.", "The remaining notes are on the crystal's structure and ground state.", "Nearly all the compounds of Fr from which the hull is built are copies of like elements' compounds, so a missing competing phase is likelier than usual.", "The gap in r²SCAN+rVV10 is typically 20 to 30% too narrow, by our tests."], "caution": "Some of these results are doubtful; see the notes after them.", "structure": {"cell": {"a": 4.805, "b": 8.373, "c": 7.733, "beta": 116.18}, "sites": [["Fr", "2a", 0.1489, 0, 0.2046], ["H", "2a", 0.3701, 0.4822, 0.2365], ["S", "2a", 0.0073, 0.8782, 0.623], ["S", "2a", 0.2097, 0.5708, 0.3183], ["S", "2a", 0.3982, 0.8153, 0.8648]], "relaxed_in": "r²SCAN+rVV10", "starting_structure": "a guess, made by putting other elements into another crystal's structure, with its cell estimated from like compounds, by learned potentials and a fit to DFT's volumes"}, "values": {"electron_mass_mₑ": 1.2, "electron_masses_by_direction_mₑ": {"at 9° from the normal to the ab plane": 0.96, "along b": 1.4, "at 9° from a": 1.4}, "electron_density_of_states_mass_mₑ": 1.2, "effective_density_of_conduction_states_at_300_K_per_cm3": 3.1e+19, "conduction_bottom_at": "zone-boundary point k = (0.5, 0, 0)", "distance_to_the_next_conduction_band_eV": 0.67, "hole_mass_mₑ": 3.3, "hole_masses_by_direction_mₑ": {"along a": 1.3, "along b": 8.2, "normal to the ab plane": "over 50"}, "hole_density_of_states_mass_mₑ": 5.1, "effective_density_of_valence_states_at_300_K_per_cm3": 2.9e+20, "valence_top_at": "zone-boundary point k = (0, 0, 0.5)", "distance_to_the_next_valence_band_eV": 0.0}, "ground_state": {"method": "r²SCAN+rVV10", "program": "dft", "energy_above_hull_meV_per_atom": 34, "magnetic_order": "none"}, "notes_on_the_results": {"notes": ["Holes, whose edge lies at the zone-boundary point k = (0, 0, 0.5): 1.27 mₑ along a, 8.24 along b and 73 normal to the ab plane, with a harmonic mean of 3.25. Their density-of-states mass, with all bands and valleys, is 5.12 mₑ. At the edge's own wavevector, the next band lies 0.07 eV lower. Among the states within 0.1 eV of the edge, that vertical distance falls to zero.", "The remaining notes are on the crystal's structure and ground state.", "The crystal's relaxation moved far from the starting structure."], "on_the_method": {"known_error": "We have no test on bands as narrow as its holes', whose masses depend strongly on the functional, and whose real carriers often hop as small polarons, while in our tests the electrons' masses of 12 semiconductors were 8% off HSE06's."}}, "run_times": {"this_property": ["r²SCAN+rVV10 single point with band energies, 5 runs (10 atoms, 36 k-points): from 17 s (bands at 70 k-points) to 1.7 min (bands at 320 k-points) on 16 vCPUs, summing to 4.1 min.", "BoltzTraP2, band interpolation and Boltzmann transport (10 atoms, 4 bands, 580 irreducible k-points): 5 s on 4 vCPUs (Intel Xeon).", "Together these used 66 vCPU-minutes."]}}